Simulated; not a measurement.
{"title": "Ordered monolayers of R–NH₂ (R = octyl) on bare monoclinic ZrO₂(-111)", "method": "Plane-wave PAW DFT in VASP 6.6.1, at 0 K with no vibrations. rev-vdW-DF2 relaxed the structures, and r²SCAN+rVV10, optB88-vdW and BEEF-vdW are single points on those. The three vdW-DFs use VASP's recommended PAW datasets at 500 eV, and r²SCAN+rVV10 harder ones at 600 eV. The single points have real-space projectors, a dipole correction and on a metal a finer mesh of k-points than the relaxations. Smearing is Gaussian, of 0.15 eV on a metal and otherwise 0.03, and energies are extrapolated to none. At each density, rigid molecules with extended chains were packed from random starts, the learned potential PET-MAD-S with D3 relaxed and varied the best of those, and DFT relaxed the lowest few. The free molecule is the lowest of up to four conformers, with its chain extended. A second search on the potential began from the lowest arrangements of the heads and their protons that it had found with ethyl tails.", "known_errors": "This kind of calculation missed our marks against measured monolayers, each of which was compared at its measured density, or else at the one with the lowest energy per molecule. For 33 layers the change of work function was off by 0.5 to 0.6 eV (69 to 87%, by the functional), mostly too negative, which is about as poor as guessing one value. Only 8 of those were measured from a clean face, and there rev-vdW-DF2 was off by 0.4 eV (56%). The tilts of 22 were off by 23° (109%), mostly too large. The thicknesses of 13 were off by 18%, and the densities of 18 by 19%, both mostly too small. The energies are unchecked. A second, harder search of 55 random layers found a packing over 0.1 eV lower for 3 of them, by up to 0.3 eV (16%). It moved their changes of work function, which depend strongly on the packing, by about 0.14 eV (12%) on average, and by up to 1.6 eV. Finer k-points moved 16 layers' energies by at most 0.02 eV (0.3% on average). The layer is a perfect crystal with at most three molecules in its cell, on a flat face. So small a cell can space the heads unevenly, which overstates a layer's crowding. A real layer has disordered chains, domains and pinholes, and may rebuild the face, as thiolates do on Cu, Ag and Au by binding adatoms. The search started from the stated form of the head, with acidic protons free to move, so another form may be lower. No barrier to forming the layer, or to its falling apart, was calculated. The energies leave out the entropy that a gas loses on binding, and any solvent, so they don't by themselves say which density forms. ", "face": {"name": "bare monoclinic ZrO₂(-111)", "made": "The slab was cut from the bulk crystal, with 3 trilayers, of which the lowest is held. Its back is bare and relaxed. It keeps the lattice constants of r²SCAN+rVV10, and was relaxed again in each layer's own cell."}, "molecule": {"formula": "C₈H₁₉N", "smiles": "NCCCCCCCC", "R": "octyl"}, "equation": "R–NH₂ → RNH₂*", "notation": "* marks what is on the face, and a negative energy is downhill from the clean face and the gas. A tilt is from the face's normal, and the thickness runs from the clean face's highest atom to each molecule's highest, both other than H, and is averaged over the cell's molecules. The change of work function is that of the vacuum level over the face, against that under the slab. It leaves out band bending.", "layers": [{"molecules_per_nm²": 4.51, "area_per_molecule_Å²": 22.2, "molecules_in_the_cell": 2, "k_points": "3×3", "energy_of_the_equation_per_molecule_eV": {"rev-vdW-DF2": -1.55, "r²SCAN+rVV10": -1.66, "optB88-vdW": -1.86, "BEEF-vdW": -1.05}, "energy_per_area_in_rev-vdW-DF2_eV_per_nm²": -7.0, "change_of_work_function_eV": {"rev-vdW-DF2": -2.47, "r²SCAN+rVV10": -2.48, "optB88-vdW": -2.48, "BEEF-vdW": -2.44}, "tilt_of_each_tail_degrees": [35, 29], "thickness_Å": 9.8, "gauche_bonds_within_the_cell's_tails": 0, "each_molecule's_bonds_to_the_face_Å": ["N–Zr 2.49", "N–Zr 2.42"], "packings_relaxed_with_the_potential": 240, "DFT's_other_packings_above_it_eV_per_molecule": [0.03, 0.12]}, {"molecules_per_nm²": 2.25, "area_per_molecule_Å²": 44.3, "molecules_in_the_cell": 1, "k_points": "3×3", "energy_of_the_equation_per_molecule_eV": {"rev-vdW-DF2": -1.91, "r²SCAN+rVV10": -2.04, "optB88-vdW": -2.26, "BEEF-vdW": -1.42}, "energy_per_area_in_rev-vdW-DF2_eV_per_nm²": -4.3, "change_of_work_function_eV": {"rev-vdW-DF2": -1.59, "r²SCAN+rVV10": -1.6, "optB88-vdW": -1.59, "BEEF-vdW": -1.57}, "tilt_of_each_tail_degrees": [71], "thickness_Å": 4.7, "gauche_bonds_within_the_cell's_tails": 0, "each_molecule's_bonds_to_the_face_Å": ["N–Zr 2.41"], "packings_relaxed_with_the_potential": 240, "DFT's_other_packings_above_it_eV_per_molecule": [0.04, 0.08]}], "between_the_densities": {"molecules_per_nm²_with_the_lowest_energy_per_molecule": {"rev-vdW-DF2": 2.25, "r²SCAN+rVV10": 2.25, "optB88-vdW": 2.25, "BEEF-vdW": 2.25}, "one_density_is_within_0.05_eV_of_the_lowest_in_every_method": true, "energy_of_each_added_molecule_eV": {"from 2.25 to 4.51 per nm²": {"rev-vdW-DF2": -1.2, "r²SCAN+rVV10": -1.3, "optB88-vdW": -1.5, "BEEF-vdW": -0.7}}, "note": "An added molecule's energy is a small difference between two layers, which magnifies their errors several times."}, "structure_of_one_layer": {"molecules_per_nm²": 4.51, "cell_Å": [[6.32, 3.705, 0.0], [-5.65, 3.705, 0.0], [0.0, 0.0, 42.0]], "atoms_Å": ["O -3.97 3.23 1.00 held", "O 5.03 4.15 1.45 held", "O -1.21 4.24 1.54 held", "Zr -2.44 2.35 1.90 held", "O 2.58 4.36 1.93 held", "Zr 3.83 2.60 2.15 held", "Zr 0.66 3.83 2.43 held", "O 1.80 2.03 2.14 held", "Zr 0.59 0.35 2.43 held", "O 0.23 5.85 2.95 held", "O -0.56 2.26 3.15 held", "O -3.38 3.10 3.50 held", "O 3.75 2.92 4.14", "O 1.03 3.90 4.52", "O 0.25 0.30 4.74", "Zr -0.11 5.77 5.06", "O -1.38 4.17 5.32", "Zr -0.28 2.28 5.33", "Zr -3.37 3.57 5.53", "O -2.25 1.72 5.55", "Zr 2.79 3.84 5.77", "O 1.79 1.87 6.12", "O 1.64 5.69 6.32", "O 4.59 3.03 6.63", "O -0.32 2.56 7.40", "O -3.08 3.59 7.75", "O 2.44 3.72 7.87", "Zr 1.42 1.78 8.39", "O 0.26 0.08 8.91", "Zr 2.04 5.70 8.51", "Zr 4.53 3.27 8.61", "O 0.02 5.14 8.61", "Zr -1.22 3.54 8.99", "O -2.32 1.55 9.30", "O -2.34 5.49 9.40", "O 0.44 2.72 9.90", "N -1.81 3.49 11.41", "C -2.66 4.49 12.08", "C -2.85 4.34 13.59", "C -3.66 5.51 14.16", "C -3.89 5.44 15.66", "C -4.68 6.63 16.20", "C -4.92 6.60 17.71", "C -5.70 7.82 18.21", "C -5.96 7.82 19.72", "H -0.88 3.41 11.84", "H -2.21 2.54 11.43", "H -3.64 4.50 11.57", "H -2.24 5.48 11.85", "H -3.36 3.38 13.82", "H -1.86 4.29 14.09", "H -4.63 5.57 13.63", "H -3.14 6.45 13.92", "H -4.43 4.50 15.91", "H -2.92 5.37 16.19", "H -4.14 7.57 15.94", "H -5.65 6.70 15.68", "H -3.95 6.55 18.24", "H -5.46 5.67 17.98", "H -6.67 7.87 17.67", "H -5.16 8.73 17.93", "H -5.01 7.81 20.28", "H -6.54 6.93 20.03", "H -6.52 8.71 20.03", "N 1.67 5.05 10.81", "C 0.77 5.89 11.62", "C 0.69 5.57 13.11", "C -0.09 6.67 13.83", "C -0.24 6.48 15.34", "C -1.00 7.64 15.99", "C -1.16 7.50 17.51", "C -1.94 8.65 18.15", "C -2.08 8.48 19.66", "H 2.57 4.92 11.27", "H 1.25 4.10 10.62", "H -0.24 5.80 11.17", "H 1.06 6.95 11.49", "H 0.23 4.58 13.28", "H 1.71 5.49 13.53", "H -1.09 6.76 13.38", "H 0.41 7.63 13.64", "H -0.76 5.53 15.55", "H 0.76 6.38 15.80", "H -0.48 8.59 15.77", "H -2.00 7.72 15.52", "H -0.17 7.42 17.98", "H -1.68 6.54 17.74", "H -2.94 8.72 17.68", "H -1.43 9.60 17.92", "H -1.09 8.44 20.14", "H -2.60 7.55 19.91", "H -2.64 9.32 20.11"]}, "run_times": ["rev-vdW-DF2 relaxation of a molecule in VASP, with the learned potential PET-MAD-S choosing the steps, 2 runs (28 atoms): 209 to 240 s each on 32 vCPUs (AMD EPYC, Intel Xeon).", "single points of a molecule in VASP, in rev-vdW-DF2, optB88-vdW, BEEF-vdW (28 atoms): 288 s on 32 vCPUs (AMD EPYC).", "single points of a molecule in VASP, in r²SCAN+rVV10 (28 atoms): 267 s on 32 vCPUs (AMD EPYC).", "search over packings with the learned potential PET-MAD-S and D3, 6 runs (56 to 92 atoms): 229 to 610 s each on 32 vCPUs (AMD EPYC, Intel Xeon).", "rev-vdW-DF2 relaxation in VASP, with the learned potential PET-MAD-S choosing the steps, 6 runs (64 to 92 atoms): 388 to 987 s each on 32 vCPUs (AMD EPYC, Intel Xeon).", "rev-vdW-DF2 relaxation in VASP, with the learned potential PET-MAD-S choosing the steps, 3 runs (36 atoms): 517 to 721 s each on 16 vCPUs (AMD EPYC, Intel Xeon).", "single points in VASP, in rev-vdW-DF2, optB88-vdW, BEEF-vdW, 2 runs (64 to 92 atoms): 701 to 763 s each on 32 vCPUs (AMD EPYC).", "single points in VASP, in r²SCAN+rVV10, 3 runs (36 to 92 atoms): 869 to 965 s each on 32 vCPUs (AMD EPYC).", "single points in VASP, in rev-vdW-DF2, with spin, 2 runs (64 to 92 atoms): 506 to 516 s each on 32 vCPUs (AMD EPYC).", "single points in VASP, in rev-vdW-DF2, optB88-vdW, BEEF-vdW (36 atoms): 1,138 s on 16 vCPUs (AMD EPYC).", "search over packings with the learned potential PET-MAD-S and D3, 6 runs (46 to 64 atoms): 144 to 541 s each on 16 vCPUs (AMD EPYC, Intel Xeon)."]}